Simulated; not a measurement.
{"series": "Adsorption of NH2 on F-ended (0001) faces of semiconductors", "what_changes": "the compound", "about": "These values are gathered from the members' own records, and the series may have further members that aren't given here. A pair of members is compared in the methods that have both. The methods disagree on it if two put it in opposite orders, each by more than any stated margin, and it's otherwise too close to tell if one is within that margin. Signs are counted likewise. A percentage is null where the mean size is within the margin. Agreement between methods doesn't show that they're right.", "quantities": [{"quantity": "adsorption energy, in eV", "methods_and_checks": ["Plane-wave PAW DFT, with one adsorbate in a periodic slab's cell. A learned potential proposed the poses, r²SCAN+rVV10 relaxed the best, and the other functionals took its lowest structure, which they relaxed again on metals and left as it was elsewhere, so another form may be lower in them. Each value is for the lowest structure found in which the adsorbate stays whole, counted from the clean slab and the free adsorbate, and is negative for binding. A member that reacted in every start, or in effect in its lowest structure, is missing. Reactions weren't searched for and no barrier was calculated, so a member with no remark on a lower product may be only metastable too. Members can also differ in their cell, as each one's coverage shows, and unlike surfaces in their slab's thickness and in how fully they're ended."], "members": [{"member": "AlN(0001), with three F for every four top Al atoms", "note": "1.0 per nm²; N bonded to the surface's Al at 1.93 Å, hydrogen-bonded, with 4 Al–F bonds of the slab opened; its class is unchecked against measurements", "r²SCAN+rVV10": -2.36, "rev-vdW-DF2": -2.1, "RPBE-D3": -2.12, "HSE06-D3": -2.31, "ωB97M-V": -2.16}, {"member": "GaN(0001), with three F for every four top Ga atoms", "note": "1.0 per nm²; N bonded to the surface's Ga at 1.95 Å, hydrogen-bonded, with 1 Ga–F bond of the slab opened; its class is unchecked against measurements", "r²SCAN+rVV10": -2.1, "rev-vdW-DF2": -1.91, "RPBE-D3": -1.81, "HSE06-D3": -2.04, "ωB97M-V": -2.02}, {"member": "fluorinated wurtzite ZnO(0001), with 5.6 bridging F per nm²", "note": "0.9 per nm²; N bonded to the surface's Zn at 2.04 Å; its class is unchecked against measurements; its own record has a doubt", "r²SCAN+rVV10": -1.12, "rev-vdW-DF2": -1.29, "RPBE-D3": -1.26, "HSE06-D3": -0.46}], "agreement": {"margin": 0.05, "all methods": {"on_each_member's_sign": {"agree": 3, "disagree": 0}, "on_each_pair's_order": {"agree": 3, "disagree": 0}}, "rev-vdW-DF2 against r²SCAN+rVV10": {"on_each_member's_sign": {"agree": 3, "disagree": 0}, "on_each_pair's_order": {"agree": 3, "disagree": 0}, "mean_difference": 0.0933, "mean_absolute_difference_as_percent_of_the_mean_size": 11.1, "mean_absolute_difference_in_changes_between_members_as_percent_of_their_mean_size": 34.7}, "RPBE-D3 against r²SCAN+rVV10": {"on_each_member's_sign": {"agree": 3, "disagree": 0}, "on_each_pair's_order": {"agree": 3, "disagree": 0}, "mean_difference": 0.13, "mean_absolute_difference_as_percent_of_the_mean_size": 12.0, "mean_absolute_difference_in_changes_between_members_as_percent_of_their_mean_size": 34.7}, "HSE06-D3 against r²SCAN+rVV10": {"on_each_member's_sign": {"agree": 3, "disagree": 0}, "on_each_pair's_order": {"agree": 3, "disagree": 0}, "mean_difference": 0.257, "mean_absolute_difference_as_percent_of_the_mean_size": 13.8, "mean_absolute_difference_in_changes_between_members_as_percent_of_their_mean_size": 49.2}, "ωB97M-V against r²SCAN+rVV10": {"on_each_member's_sign": {"agree": 2, "disagree": 0}, "on_each_pair's_order": {"agree": 1, "disagree": 0}, "mean_difference": 0.14, "mean_absolute_difference_as_percent_of_the_mean_size": 6.3, "mean_absolute_difference_in_changes_between_members_as_percent_of_their_mean_size": 46.2}}}]}